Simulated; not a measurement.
{"title": "Ordered monolayers of R–SH (R = 1H,1H,2H,2H-perfluorohexyl) on bare NiAl(110)", "method": "Plane-wave PAW DFT in VASP 6.6.1, at 0 K with no vibrations. rev-vdW-DF2 relaxed the structures, and r²SCAN+rVV10, optB88-vdW and BEEF-vdW are single points on those. The three vdW-DFs use VASP's recommended PAW datasets at 500 eV, and r²SCAN+rVV10 harder ones at 600 eV. The single points have real-space projectors, a dipole correction and on a metal a finer mesh of k-points than the relaxations. Smearing is Gaussian, of 0.15 eV on a metal and otherwise 0.03, and energies are extrapolated to none. At each density, rigid molecules with extended chains were packed from random starts, the learned potential PET-MAD-S with D3 relaxed and varied the best of those, and DFT relaxed the lowest few. The free molecule is the lowest of up to four conformers, with its chain extended.", "known_errors": "This kind of calculation missed our marks against measured monolayers, each of which was compared at its measured density, or else at the one with the lowest energy per molecule. For 33 layers the change of work function was off by 0.5 to 0.6 eV (69 to 87%, by the functional), mostly too negative, which is about as poor as guessing one value. Only 8 of those were measured from a clean face, and there rev-vdW-DF2 was off by 0.4 eV (56%). The tilts of 22 were off by 23° (109%), mostly too large. The thicknesses of 13 were off by 18%, and the densities of 18 by 19%, both mostly too small. The energies are unchecked. A second, harder search of 55 random layers found a packing over 0.1 eV lower for 3 of them, by up to 0.3 eV (16%). It moved their changes of work function, which depend strongly on the packing, by about 0.14 eV (12%) on average, and by up to 1.6 eV. Finer k-points moved 16 layers' energies by at most 0.02 eV (0.3% on average). The layer is a perfect crystal with at most three molecules in its cell, on a flat face. So small a cell can space the heads unevenly, which overstates a layer's crowding. A real layer has disordered chains, domains and pinholes, and may rebuild the face, as thiolates do on Cu, Ag and Au by binding adatoms. The search started from the stated form of the head, with acidic protons free to move, so another form may be lower. No barrier to forming the layer, or to its falling apart, was calculated. The energies leave out the entropy that a gas loses on binding, and any solvent, so they don't by themselves say which density forms. ", "face": {"name": "bare NiAl(110)", "made": "The slab was cut from the bulk crystal, with 4 atomic layers. The lowest 2 are held at the bulk's places. It keeps the lattice constants of r²SCAN+rVV10, and was relaxed again in each layer's own cell."}, "molecule": {"formula": "C₆H₅F₉S", "smiles": "SCCC(F)(F)C(F)(F)C(F)(F)C(F)(F)F", "R": "1H,1H,2H,2H-perfluorohexyl"}, "equation": "R–SH → RS* + ½ H₂", "notation": "* marks what is on the face, and a negative energy is downhill from the clean face and the gas. A tilt is from the face's normal, and the thickness runs from the clean face's highest atom to each molecule's highest, both other than H, and is averaged over the cell's molecules. The change of work function is that of the vacuum level over the face, against that under the slab.", "layers": [{"molecules_per_nm²": 3.46, "area_per_molecule_Å²": 28.9, "molecules_in_the_cell": 2, "k_points": "4×8", "energy_of_the_equation_per_molecule_eV": {"rev-vdW-DF2": -1.58, "r²SCAN+rVV10": -1.79, "optB88-vdW": -1.79, "BEEF-vdW": -1.31}, "energy_per_area_in_rev-vdW-DF2_eV_per_nm²": -5.5, "change_of_work_function_eV": {"rev-vdW-DF2": 0.08, "r²SCAN+rVV10": -0.04, "optB88-vdW": 0.1, "BEEF-vdW": 0.18}, "work_function_of_the_clean_slab_eV": {"rev-vdW-DF2": 4.91, "r²SCAN+rVV10": 4.88, "optB88-vdW": 4.89, "BEEF-vdW": 4.91}, "tilt_of_each_tail_degrees": [36, 45], "thickness_Å": 8.6, "gauche_bonds_within_the_cell's_tails": 0, "each_molecule's_bonds_to_the_face_Å": ["S–Ni 2.26, S–Ni 2.27, S–Al 2.73", "S–Ni 2.27, S–Ni 2.28, S–Al 2.67"], "packings_relaxed_with_the_potential": 80, "DFT's_other_packings_above_it_eV_per_molecule": [0.02, 0.04]}, {"molecules_per_nm²": 2.89, "area_per_molecule_Å²": 34.6, "molecules_in_the_cell": 1, "k_points": "6×8", "energy_of_the_equation_per_molecule_eV": {"rev-vdW-DF2": -1.55, "r²SCAN+rVV10": -1.76, "optB88-vdW": -1.74, "BEEF-vdW": -1.27}, "energy_per_area_in_rev-vdW-DF2_eV_per_nm²": -4.5, "change_of_work_function_eV": {"rev-vdW-DF2": -0.11, "r²SCAN+rVV10": -0.22, "optB88-vdW": -0.08, "BEEF-vdW": -0.02}, "work_function_of_the_clean_slab_eV": {"rev-vdW-DF2": 4.91, "r²SCAN+rVV10": 4.88, "optB88-vdW": 4.89, "BEEF-vdW": 4.91}, "tilt_of_each_tail_degrees": [52], "thickness_Å": 7.7, "gauche_bonds_within_the_cell's_tails": 0, "each_molecule's_bonds_to_the_face_Å": ["S–Ni 2.28, S–Ni 2.28, S–Al 2.63"], "packings_relaxed_with_the_potential": 56, "DFT's_other_packings_above_it_eV_per_molecule": [0.01, 0.11]}, {"molecules_per_nm²": 2.47, "area_per_molecule_Å²": 40.4, "molecules_in_the_cell": 2, "k_points": "4×6", "energy_of_the_equation_per_molecule_eV": {"rev-vdW-DF2": -1.52, "r²SCAN+rVV10": -1.69, "optB88-vdW": -1.73, "BEEF-vdW": -1.26}, "energy_per_area_in_rev-vdW-DF2_eV_per_nm²": -3.8, "change_of_work_function_eV": {"rev-vdW-DF2": -0.09, "r²SCAN+rVV10": -0.17, "optB88-vdW": -0.04, "BEEF-vdW": -0.01}, "work_function_of_the_clean_slab_eV": {"rev-vdW-DF2": 4.89, "r²SCAN+rVV10": 4.85, "optB88-vdW": 4.87, "BEEF-vdW": 4.88}, "tilt_of_each_tail_degrees": [63, 61], "thickness_Å": 7.2, "gauche_bonds_within_the_cell's_tails": 0, "each_molecule's_bonds_to_the_face_Å": ["S–Ni 2.28, S–Al 2.42, S–Ni 2.42", "S–Ni 2.26, S–Al 2.35"], "packings_relaxed_with_the_potential": 80, "DFT's_other_packings_above_it_eV_per_molecule": [0.04, 0.07]}], "between_the_densities": {"molecules_per_nm²_with_the_lowest_energy_per_molecule": {"rev-vdW-DF2": 3.46, "r²SCAN+rVV10": 3.46, "optB88-vdW": 3.46, "BEEF-vdW": 3.46}, "one_density_is_within_0.05_eV_of_the_lowest_in_every_method": true, "energy_of_each_added_molecule_eV": {"from 2.47 to 2.89 per nm²": {"rev-vdW-DF2": -1.7, "r²SCAN+rVV10": -2.2, "optB88-vdW": -1.8, "BEEF-vdW": -1.4}, "from 2.89 to 3.46 per nm²": {"rev-vdW-DF2": -1.7, "r²SCAN+rVV10": -1.9, "optB88-vdW": -2.0, "BEEF-vdW": -1.5}}, "note": "An added molecule's energy is a small difference between two layers, which magnifies their errors several times."}, "structure_of_one_layer": {"molecules_per_nm²": 3.46, "cell_Å": [[-8.572, 8.082, 0.0], [-2.857, -4.041, 0.0], [0.0, 0.0, 36.0]], "atoms_Å": ["Ni -2.86 2.02 1.00 held", "Al -4.29 4.04 1.00 held", "Ni -5.71 4.04 3.02 held", "Al -7.14 2.02 3.02 held", "Ni -8.58 2.07 5.07", "Al -7.14 4.08 5.07", "Ni -8.57 4.11 7.12", "Al -7.16 6.18 7.09", "Ni -8.57 6.06 1.00 held", "Al -1.43 0.00 1.00 held", "Ni -2.86 0.00 3.02 held", "Al -4.29 -2.02 3.02 held", "Ni -2.86 2.08 5.06", "Al -4.28 0.05 5.08", "Ni -5.65 0.07 7.15", "Al -4.28 2.16 7.10", "Ni -2.86 -2.02 1.00 held", "Al -4.29 0.00 1.00 held", "Ni -5.71 0.00 3.02 held", "Al -4.29 2.02 3.02 held", "Ni -5.70 2.07 5.05", "Al -4.28 4.09 5.09", "Ni -5.77 4.12 7.15", "Al -7.14 2.01 7.07", "Ni -8.57 2.02 1.00 held", "Al -10.00 4.04 1.00 held", "Ni 0.00 0.00 3.02 held", "Al -1.43 -2.02 3.02 held", "Ni -2.87 -1.97 5.04", "Al -1.45 0.03 5.07", "Ni -2.88 0.07 7.14", "Al -4.27 -2.05 7.10", "Ni -5.71 2.02 1.00 held", "Al -7.14 4.04 1.00 held", "Ni -8.57 4.04 3.02 held", "Al -7.14 6.06 3.02 held", "Ni -8.57 6.10 5.04", "Al -9.99 4.10 5.06", "Ni 0.00 0.05 6.99", "Al -1.45 -1.96 7.16", "S -4.25 0.14 8.94", "C -4.15 1.58 10.14", "C -5.33 1.48 11.10", "C -5.25 2.56 12.17", "F -5.27 3.82 11.59", "F -4.07 2.47 12.87", "C -6.44 2.49 13.18", "F -7.59 2.68 12.46", "F -6.46 1.23 13.71", "C -6.43 3.50 14.36", "F -6.48 4.77 13.85", "F -5.29 3.34 15.08", "C -7.62 3.39 15.38", "F -7.49 4.38 16.29", "F -8.81 3.53 14.76", "F -7.60 2.20 16.02", "H -3.18 1.44 10.65", "H -4.14 2.55 9.61", "H -5.34 0.50 11.60", "H -6.28 1.60 10.55", "S -7.20 4.24 8.92", "C -7.31 5.72 10.05", "C -8.63 5.67 10.79", "C -8.76 6.87 11.72", "F -8.76 8.05 11.00", "F -7.68 6.92 12.57", "C -10.06 6.84 12.58", "F -11.12 6.93 11.72", "F -10.11 5.62 13.22", "C -10.21 7.94 13.67", "F -10.22 9.16 13.04", "F -9.16 7.89 14.53", "C -11.51 7.86 14.54", "F -11.57 8.96 15.33", "F -12.62 7.81 13.78", "F -11.47 6.77 15.34", "H -6.45 5.63 10.73", "H -7.21 6.67 9.49", "H -8.71 4.75 11.39", "H -9.49 5.69 10.09"]}, "run_times": ["rev-vdW-DF2 relaxation of a molecule in VASP, with the learned potential PET-MAD-S choosing the steps (21 atoms): 427 s on 32 vCPUs (AMD EPYC).", "single points of a molecule in VASP, in rev-vdW-DF2, optB88-vdW, BEEF-vdW (21 atoms): 1,040 s on 32 vCPUs (AMD EPYC).", "single points of a molecule in VASP, in r²SCAN+rVV10 (21 atoms): 209 s on 32 vCPUs (AMD EPYC).", "rev-vdW-DF2 relaxation of a molecule in VASP, with the learned potential PET-MAD-S choosing the steps (2 atoms): 160 s on 8 vCPUs (AMD EPYC).", "single points of a molecule in VASP, in rev-vdW-DF2, optB88-vdW, BEEF-vdW (2 atoms): 206 s on 8 vCPUs (AMD EPYC).", "single points of a molecule in VASP, in r²SCAN+rVV10 (2 atoms): 183 s on 8 vCPUs (AMD EPYC).", "search over packings with the learned potential PET-MAD-S and D3, 2 runs (80 to 96 atoms): 445 to 507 s each on 32 vCPUs (AMD EPYC, Intel Xeon).", "rev-vdW-DF2 relaxation in VASP, with the learned potential PET-MAD-S choosing the steps, 9 runs (56 to 96 atoms): 941 to 8,092 s each on 32 vCPUs (AMD EPYC, Intel Xeon).", "rev-vdW-DF2 relaxation in VASP, with the learned potential PET-MAD-S choosing the steps, 7 runs (24 to 44 atoms): 600 to 4,981 s each on 16 vCPUs (AMD EPYC, Intel Xeon).", "single points in VASP, in rev-vdW-DF2, optB88-vdW, BEEF-vdW, 5 runs (56 to 96 atoms): 2,796 to 5,910 s each on 32 vCPUs (AMD EPYC, Intel Xeon).", "single points in VASP, in r²SCAN+rVV10, 6 runs (24 to 96 atoms): 2,784 to 33,773 s each on 32 vCPUs (AMD EPYC, Intel Xeon).", "single points in VASP, in rev-vdW-DF2, with spin, 2 runs (80 to 96 atoms): 1,133 to 1,829 s each on 32 vCPUs (AMD EPYC).", "single points in VASP, in rev-vdW-DF2, optB88-vdW, BEEF-vdW, 3 runs (24 to 44 atoms): 1,406 to 2,320 s each on 16 vCPUs (AMD EPYC, Intel Xeon).", "search over packings with the learned potential PET-MAD-S and D3 (44 atoms): 155 s on 16 vCPUs (AMD EPYC).", "single points in VASP, in rev-vdW-DF2, with spin (44 atoms): 823 s on 16 vCPUs (AMD EPYC)."]}